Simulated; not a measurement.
{"step": "HCN* → CN* + H*", "face": "tetragonal WSi₂(112)", "method": "r²SCAN+rVV10 single points in two plane-wave PAW programs, our DFT code and VASP 6.6.1 (at 600 eV, mostly on its GW or hard potentials, with real-space projectors and from a rough start in RPBE), on a saddle and the minima on its two sides, as rev-vdW-DF2 made them from a learned potential's path. They share the slab of 84 atoms, the k-mesh and the smearing. Both values are without spin, so that they can be compared. rev-vdW-DF2 found no moment at the saddle, though r²SCAN may have a lower, magnetic state. The minima needn't be the lowest states of the reactants and products, and a star marks what is adsorbed. This tests the programs, and says nothing of the functional's own error.", "bonded": {"before": "C to 1 Si and 1 W; N to 1 Si", "top": "C to 1 Si and 1 W; H to 1 Si; N to 1 Si", "after": "C to 1 Si and 1 W; H to 1 Si; N to 1 Si"}, "top_above_the_minimum_before_it_eV": {"our DFT code": 0.795, "VASP": 0.79, "difference": "0.005 eV, 0.6% of their mean size"}, "top_above_the_minimum_after_it_eV": {"our DFT code": 1.218, "VASP": 1.217, "difference": "0.001 eV, 0.1% of their mean size"}, "run_times": ["r²SCAN+rVV10 single point on a slab in our DFT code, with a search for lower electronic states, 3 runs (87 atoms): 139 to 335 s each on 16 vCPUs (AMD EPYC, Intel Xeon)."]}